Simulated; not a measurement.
{"title": "Ordered monolayers of R–SH (R = undec-10-enyl) on bare monoclinic HfO₂(-111)", "method": "Plane-wave PAW DFT in VASP 6.6.1, at 0 K with no vibrations. rev-vdW-DF2 relaxed the structures, and r²SCAN+rVV10, optB88-vdW and BEEF-vdW are single points on those. The three vdW-DFs use VASP's recommended PAW datasets at 500 eV, and r²SCAN+rVV10 harder ones at 600 eV. The single points have real-space projectors, a dipole correction and on a metal a finer mesh of k-points than the relaxations. Smearing is Gaussian, of 0.15 eV on a metal and otherwise 0.03, and energies are extrapolated to none. At each density, rigid molecules with extended chains were packed from random starts, the learned potential PET-MAD-S with D3 relaxed and varied the best of those, and DFT relaxed the lowest few. The free molecule is the lowest of up to four conformers, with its chain extended. A second search on the potential began from the lowest arrangements of the heads and their protons that it had found with ethyl tails.", "known_errors": "This kind of calculation missed our marks against measured monolayers, each of which was compared at its measured density, or else at the one with the lowest energy per molecule. For 33 layers the change of work function was off by 0.5 to 0.6 eV (69 to 87%, by the functional), mostly too negative, which is about as poor as guessing one value. Only 8 of those were measured from a clean face, and there rev-vdW-DF2 was off by 0.4 eV (56%). The tilts of 22 were off by 23° (109%), mostly too large. The thicknesses of 13 were off by 18%, and the densities of 18 by 19%, both mostly too small. The energies are unchecked. A second, harder search of 55 random layers found a packing over 0.1 eV lower for 3 of them, by up to 0.3 eV (16%). It moved their changes of work function, which depend strongly on the packing, by about 0.14 eV (12%) on average, and by up to 1.6 eV. Finer k-points moved 16 layers' energies by at most 0.02 eV (0.3% on average). The layer is a perfect crystal with at most three molecules in its cell, on a flat face. So small a cell can space the heads unevenly, which overstates a layer's crowding. A real layer has disordered chains, domains and pinholes, and may rebuild the face, as thiolates do on Cu, Ag and Au by binding adatoms. The search started from the stated form of the head, with acidic protons free to move, so another form may be lower. No barrier to forming the layer, or to its falling apart, was calculated. The energies leave out the entropy that a gas loses on binding, and any solvent, so they don't by themselves say which density forms. ", "face": {"name": "bare monoclinic HfO₂(-111)", "made": "The slab was cut from the bulk crystal, with 3 trilayers, of which the lowest is held. Its back is bare and relaxed. It keeps the lattice constants of r²SCAN+rVV10, and was relaxed again in each layer's own cell."}, "molecule": {"formula": "C₁₁H₂₂S", "smiles": "SCCCCCCCCCC=C", "R": "undec-10-enyl"}, "equation": "R–SH → RS* + H*", "notation": "* marks what is on the face, and a negative energy is downhill from the clean face and the gas. The H* is on one of the face's anions. A tilt is from the face's normal, and the thickness runs from the clean face's highest atom to each molecule's highest, both other than H, and is averaged over the cell's molecules. The change of work function is that of the vacuum level over the face, against that under the slab. It leaves out band bending.", "layers": [{"molecules_per_nm²": 4.58, "area_per_molecule_Å²": 21.8, "molecules_in_the_cell": 2, "k_points": "3×3", "energy_of_the_equation_per_molecule_eV": {"rev-vdW-DF2": -1.92, "r²SCAN+rVV10": -2.11, "optB88-vdW": -2.34, "BEEF-vdW": -1.17}, "energy_per_area_in_rev-vdW-DF2_eV_per_nm²": -8.8, "change_of_work_function_eV": {"rev-vdW-DF2": -0.48, "r²SCAN+rVV10": -0.41, "optB88-vdW": -0.47, "BEEF-vdW": -0.41}, "tilt_of_each_tail_degrees": [42, 40], "thickness_Å": 11.8, "gauche_bonds_within_the_cell's_tails": 0, "each_molecule's_bonds_to_the_face_Å": ["S–Hf 2.58", "S–Hf 2.92"], "packings_relaxed_with_the_potential": 460, "DFT's_other_packings_above_it_eV_per_molecule": [0.07], "notes_on_the_results": {"doubts": ["Protons moved as it relaxed. In each cell the molecules have given 1 to the face, where by the equation they give 2. The values are of the relaxed structure."]}}, {"molecules_per_nm²": 2.29, "area_per_molecule_Å²": 43.7, "molecules_in_the_cell": 1, "k_points": "3×3", "energy_of_the_equation_per_molecule_eV": {"rev-vdW-DF2": -2.38, "r²SCAN+rVV10": -2.66, "optB88-vdW": -2.76, "BEEF-vdW": -1.72}, "energy_per_area_in_rev-vdW-DF2_eV_per_nm²": -5.5, "change_of_work_function_eV": {"rev-vdW-DF2": -0.75, "r²SCAN+rVV10": -0.71, "optB88-vdW": -0.74, "BEEF-vdW": -0.67}, "tilt_of_each_tail_degrees": [68], "thickness_Å": 6.3, "gauche_bonds_within_the_cell's_tails": 0, "each_molecule's_bonds_to_the_face_Å": ["S–Hf 2.63, S–Hf 2.86"], "packings_relaxed_with_the_potential": 229, "DFT's_other_packings_above_it_eV_per_molecule": [0.15, 0.15]}], "between_the_densities": {"molecules_per_nm²_with_the_lowest_energy_per_molecule": {"rev-vdW-DF2": 2.29, "r²SCAN+rVV10": 2.29, "optB88-vdW": 2.29, "BEEF-vdW": 2.29}, "one_density_is_within_0.05_eV_of_the_lowest_in_every_method": true, "energy_of_each_added_molecule_eV": {"from 2.29 to 4.58 per nm²": {"rev-vdW-DF2": -1.5, "r²SCAN+rVV10": -1.6, "optB88-vdW": -1.9, "BEEF-vdW": -0.6}}, "note": "An added molecule's energy is a small difference between two layers, which magnifies their errors several times."}, "structure_of_one_layer": {"molecules_per_nm²": 4.58, "cell_Å": [[6.265, 3.678, 0.0], [-5.605, 3.678, 0.0], [0.0, 0.0, 42.0]], "atoms_Å": ["O -3.95 3.17 1.00 held", "O 4.99 4.09 1.45 held", "O -1.22 4.18 1.55 held", "Hf -2.43 2.31 1.90 held", "O 2.56 4.31 1.95 held", "Hf 3.79 2.56 2.16 held", "Hf 0.65 3.77 2.45 held", "O 1.77 1.99 2.14 held", "Hf -5.03 3.99 2.42 held", "O 0.22 5.78 2.94 held", "O -0.57 2.21 3.15 held", "O -3.36 3.06 3.49 held", "O 3.72 2.88 4.13", "O 1.03 3.84 4.50", "O 0.23 0.27 4.73", "Hf -0.11 5.70 5.04", "O -1.38 4.10 5.26", "Hf -0.28 2.25 5.30", "Hf -3.34 3.49 5.49", "O -2.23 1.68 5.54", "Hf 2.76 3.79 5.74", "O 1.79 1.81 6.07", "O 1.62 5.60 6.26", "O 4.52 2.94 6.60", "O -0.26 2.61 7.35", "O -3.02 3.54 7.67", "O 2.42 3.67 7.84", "Hf 1.47 1.70 8.22", "O -5.35 3.77 8.66", "Hf 2.03 5.62 8.48", "Hf 4.50 3.21 8.56", "O 0.03 5.07 8.64", "Hf -1.27 3.50 8.92", "O -2.21 1.53 9.11", "O -2.35 5.38 9.28", "O 0.46 2.60 9.86", "S 1.24 -2.12 11.04", "C -0.18 -1.10 11.55", "C -0.30 -1.00 13.06", "C -1.14 0.20 13.46", "C -1.27 0.38 14.97", "C -2.03 1.64 15.34", "C -2.18 1.84 16.85", "C -2.90 3.13 17.21", "C -3.06 3.36 18.71", "C -3.72 4.71 19.01", "C -3.78 5.07 20.47", "C -4.79 5.71 21.06", "H -0.03 -0.09 11.12", "H -1.11 -1.52 11.12", "H -0.71 -1.94 13.47", "H 0.71 -0.89 13.50", "H -0.70 1.12 13.02", "H -2.15 0.13 13.01", "H -1.76 -0.50 15.41", "H -0.25 0.41 15.41", "H -3.03 1.62 14.87", "H -1.52 2.52 14.90", "H -2.71 0.97 17.29", "H -1.17 1.84 17.32", "H -2.35 3.99 16.76", "H -3.90 3.14 16.72", "H -2.07 3.32 19.19", "H -3.65 2.54 19.16", "H -3.13 5.49 18.48", "H -4.73 4.75 18.57", "H -2.90 4.81 21.06", "H -5.69 6.00 20.51", "H -4.75 5.98 22.12", "S -1.73 3.66 11.79", "C -2.94 4.98 12.28", "C -3.10 5.13 13.80", "C -3.95 6.35 14.19", "C -4.09 6.52 15.71", "C -4.85 7.78 16.14", "C -4.99 7.94 17.66", "C -5.70 9.23 18.08", "C -5.84 9.39 19.60", "C -6.53 10.71 19.98", "C -6.56 10.96 21.46", "C -7.60 11.46 22.14", "H -2.56 5.91 11.83", "H -3.89 4.76 11.78", "H -3.55 4.21 14.22", "H -2.10 5.21 14.26", "H -3.50 7.26 13.76", "H -4.95 6.27 13.73", "H -4.60 5.63 16.13", "H -3.09 6.53 16.17", "H -5.86 7.78 15.68", "H -4.34 8.67 15.72", "H -5.53 7.07 18.07", "H -3.98 7.91 18.13", "H -5.15 10.10 17.67", "H -6.70 9.26 17.61", "H -4.84 9.37 20.07", "H -6.39 8.54 20.02", "H -5.99 11.53 19.49", "H -7.56 10.74 19.58", "H -5.63 10.74 22.00", "H -8.54 11.69 21.64", "H -7.54 11.65 23.21", "H -2.69 2.65 11.69", "H 0.96 3.26 10.42"]}, "run_times": ["rev-vdW-DF2 relaxation of a molecule in VASP, with the learned potential PET-MAD-S choosing the steps, 4 runs (34 atoms): 273 to 756 s each on 32 vCPUs (AMD EPYC).", "single points of a molecule in VASP, in rev-vdW-DF2, optB88-vdW, BEEF-vdW (34 atoms): 406 s on 32 vCPUs (AMD EPYC).", "single points of a molecule in VASP, in r²SCAN+rVV10 (34 atoms): 473 s on 32 vCPUs (Intel Xeon).", "search over packings with the learned potential PET-MAD-S and D3, 6 runs (54 to 104 atoms): 282 to 1,144 s each on 32 vCPUs (AMD EPYC, Intel Xeon).", "rev-vdW-DF2 relaxation in VASP, with the learned potential PET-MAD-S choosing the steps, 5 runs (70 to 104 atoms): 720 to 4,890 s each on 32 vCPUs (AMD EPYC).", "rev-vdW-DF2 relaxation in VASP, with the learned potential PET-MAD-S choosing the steps, 3 runs (36 atoms): 725 to 1,187 s each on 16 vCPUs (AMD EPYC, Intel Xeon).", "single points in VASP, in rev-vdW-DF2, optB88-vdW, BEEF-vdW, 2 runs (70 to 104 atoms): 374 to 574 s each on 32 vCPUs (AMD EPYC).", "single points in VASP, in r²SCAN+rVV10, 3 runs (36 to 104 atoms): 591 to 957 s each on 32 vCPUs (AMD EPYC, Intel Xeon).", "single points in VASP, in rev-vdW-DF2, with spin, 2 runs (70 to 104 atoms): 524 to 551 s each on 32 vCPUs (AMD EPYC).", "single points in VASP, in rev-vdW-DF2, optB88-vdW, BEEF-vdW (36 atoms): 1,134 s on 16 vCPUs (AMD EPYC).", "search over packings with the learned potential PET-MAD-S and D3, 6 runs (45 to 70 atoms): 170 to 466 s each on 16 vCPUs (AMD EPYC, Intel Xeon)."]}